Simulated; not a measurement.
{"material": "I4₁/amd Sn(100) on Fd-3m ZnAl₂O₄(111)", "family": "metals on semiconductors and insulators", "design": {"substrate": "ZnAl2O4", "film": "Sn", "fit": 1}, "method": "One abrupt interface between two stoichiometric slabs in vacuum, at 0 K, with the film strained to the substrate. Indices are on the axes of each space group's standard setting. Each crystal was relaxed beforehand in r²SCAN+rVV10 in VASP. The learned potential PET-MAD ranked its faces and endings, and with D3 chose the arrangement, and but for magnetic metals and some other magnets set the film's thinning and inner displacements and each slab's far face, which DFT holds as they are. r²SCAN+rVV10 in our DFT code (PAW, 480 eV, dipole correction) relaxed up to 6 Å on each side of the interface, and the same atoms of each slab alone, for up to three pairs of endings. The values are those of the pair with the highest work of separation less the cost of its two cuts, which is the potential's less what the bare slabs gain in DFT. That pair's bare substrate is then looked up in a table, made once beforehand, of the slabs that this library's calculations relaxed for the same cut of that face. The lowest in the same cell and on the same k-mesh is taken, unless one on another mesh, or in a smaller cell that tiles this one, is clearly lower. Any with more paired anions is passed over. The table's slab is run as it stands, in this cell and on this k-mesh, and here it's 0.52 J/m² lower than the search's own. So the work of separation, the substrate's bare levels and the dipole are that slab's. The bare film is the search's own, and may not be its lowest. The field that carries the joined cell's band edges to the interface is still fitted with the search's own slab. Band edges are those of the unstrained bulk crystals in HSE06, plus any spin–orbit shift, lined up by the atoms' potentials in each slab's middle, and followed to the interface along any field there. The spin–orbit shifts of ZnAl₂O₄ are from r²SCAN in VASP.", "check_against_measurements": {"summary": "The barriers were compared with published measurements on 249 pairs, whatever face was measured and with a pair's two barriers related by its measured gap, and were 0.45 eV off for electrons and 0.53 for holes (root mean square), with the largest misses on wide gaps. Their differences between two substrates under one metal beat predicting none, though for electrons only narrowly without the gaps of over 5 eV, but those between two metals on one substrate didn't: they were 0.44 eV off against 0.38, though 70% of those measured at 0.2 eV or more had the right sign. The works were compared with those of 62 pairs, mostly from liquid drops on ceramics or glass and then raised by 28% (the median by which the solid metals' calculated surface energies exceed their liquids' measured surface tensions), and were 0.76 J/m² too high on average, most of all on nitrides, SiC and diamond, and their differences were worse than predicting none (1.04 against 0.54 J/m²). The dipole is unchecked. Where two metals' barriers were calculated to differ by 0.65 eV or more, the measured difference was typically a third of that, so a ranking of metals is the calculation's, and may not hold in real contacts. The 25 electron barriers that were calculated at 0.6 eV or less, with 1.5 eV or more for holes, were 0.5 eV too low on average. About a fifth of the library was added after this comparison: most of its magnets, ordered alloys and semimetals, every crystal of over 24 atoms, and those with Pr, Nd or a noble gas. Eleven electron barriers with those metals, seven of them Cr's, were then 0.77 eV off, or 0.43 without Cr on BN, which was 2.2 eV too low. Three more were stopped unfinished.", "properties": {"electron barrier": {"bar": "missed, with an error in a change of substrate of 0.63 eV, against a bar of 0.40 and 1.31 for predicting no change", "least_change_taken_as_resolved": "0.65 eV"}, "hole barrier": {"bar": "missed, with an error in a change of substrate of 0.80 eV, against a bar of 0.40 and 1.71 for predicting no change", "least_change_taken_as_resolved": "0.8 eV"}}, "failed": {"a barrier's change between two metals on one substrate": "an error of 0.44 eV, against a bar of 0.40 and 0.38 for predicting no change", "work of separation": "an error in a change of 1.04 J/m², against a bar of 0.45 and 0.54 for predicting no change"}}, "known_limit": "Against measurements of liquid metals on crystals with a gap, this method's works of separation did worse than predicting no change. They are those of ideal, clean faces, and can be many times the measured ones, above all on diamond, SiC and nitrides. Our DFT code often warns that a k-mesh, which is shifted off Γ, lacks the crystal's symmetry. For 107 bulk crystals with that warning, the HSE06 gaps were within 0.1 eV of VASP's. Its effect on the slabs is untested.", "warnings": ["Nothing tests how far the two crystals would react in time, or whether this interface could be grown. Other faces, endings or oxygen contents can give very different values."], "caution": "Some of these results are doubtful; see the notes after them.", "substrate": {"formula": "ZnAl2O4", "space_group": "Fd-3m", "lattice_lengths_A": [8.061, 8.061, 8.061], "face": "(111)", "cells_in_the_ending": 2, "outer_planes_before_relaxing": "Al, Zn₂ at 0.6 Å, O₈ at 1.3 Å, Al₆ at 2.3 Å", "on_the_relaxed_bare_face": "each element's outermost atom lies at a depth of 0.0 Å for O, 1.1 Å for Zn and 1.3 Å for Al", "hse06_gap_eV": 6.04, "r2scan_rvv10_gap_without_spin_orbit_coupling_eV": 4.76, "spin_orbit_coupling_included": true, "bare_ionisation_energy_eV": 8.56, "bare_electron_affinity_eV": 2.52}, "film": {"formula": "Sn", "space_group": "I4_1/amd", "lattice_lengths_A": [5.836, 5.836, 3.185], "face": "(100)", "cells_in_the_ending": 1, "outer_planes_before_relaxing": "Sn₂, Sn₂ at 2.9 Å", "note": "The lattice lengths are the unstrained crystal's, and the bare levels the strained film's.", "bare_work_function_eV": 4.27}, "fit": "3 cells of Sn(100) on 2 of ZnAl₂O₄(111), with [010] along [1-10], in 56.3 Å² and 136 atoms; the film is strained by +3.3% and −2.3% in the plane and +0.4% along its normal", "values": {"electron_barrier_eV": 2.42, "hole_barrier_eV": 3.62, "work_of_separation_J_per_m2": 1.4, "shortest_distance_across_A": 2.2, "interface_dipole_eV": -0.68}, "standard_errors": {"electron_barrier_eV": 0.18, "hole_barrier_eV": 0.18, "interface_dipole_eV": 0.18}, "definitions": {"electron_barrier_eV": "The substrate's conduction edge less the Fermi level.", "hole_barrier_eV": "The Fermi level less the substrate's valence edge.", "work_of_separation_J_per_m2": "The energy to part the interface into two relaxed slabs, with the film still strained.", "shortest_distance_across_A": "The shortest distance between an atom of the substrate and one of the film.", "interface_dipole_eV": "How far joining raises the film's levels against the substrate's, from where a common vacuum level puts them.", "standard_errors": "Rough allowances for tied endings, a field in a slab, charge in r²SCAN's bands or a semimetal's gap on the k-mesh. They aren't statistical, and leave out the method's own error."}, "search": ["the learned potential PET-MAD, with D3's dispersion, relaxed 32 placings, and has a work of separation of 1.84 J/m² for this one, against its own bare slabs", "ZnAl₂O₄(111) is made neutral by a partly filled outer plane, and ends, before relaxing and in 2 cells of its face, in Al, Zn₂ at 0.6 Å, O₈ at 1.3 Å, Al₆ at 2.3 Å", "Sn ends, before relaxing and in one cell of its face, in Sn₂, Sn₂ at 2.9 Å"], "other_endings": [], "bonding": "shortest distance across 2.20 Å (Sn–O, the film's atom first); contacts within 1.17 times their covalent radii and 0.7 Å of both atoms' shortest: Sn–O 7.1 per nm² at 2.20–2.24 Å, Sn–Zn 5.3 per nm² at 2.72–2.94 Å, Sn–Al 3.6 per nm² at 2.76–2.82 Å", "structure": {"cell_A": [[-2.85, 4.936, 0.0], [-8.55, -4.936, 0.0], [0.0, 0.0, 43.2]], "symbols": "Al Zn Zn O O O O O O O O Al Al Al Al Al Al O O O O O O O O Zn Zn Al Al Zn Zn O O O O O O O O Al Al Al Al Al Al O O O O O O O O Zn Zn Al Al Zn Zn O O O O O O O O Al Al Al Al Al Al O O O O O O O O Zn Zn Al Al Zn Zn O O O O O O O O Al Al Al Al Al Al O O O O O O O O Zn Zn Al Sn Sn Sn Sn Sn Sn Sn Sn Sn Sn Sn Sn Sn Sn Sn Sn Sn Sn Sn Sn Sn Sn Sn Sn", "substrate_atoms": 112, "positions_from_the_learned_potential_A": [[-5.71, 3.28, 7.08], [-5.8, -3.35, 7.66], [-2.77, 1.69, 7.73], [-7.23, -2.38, 8.12], [-7.0, 2.54, 7.95], [-8.53, -0.13, 8.12], [-4.43, 2.52, 7.94], [-9.84, -2.39, 8.15], [-2.88, -0.16, 7.93], [-2.88, 4.92, 8.21], [-5.67, 0.01, 8.22], [-4.36, -0.8, 9.19], [-4.18, 4.17, 9.21], [-5.72, 1.56, 9.19], [-9.94, -0.8, 9.05], [-7.15, -0.84, 9.03], [-8.52, -3.27, 9.05], [-5.7, 3.29, 10.02], [-8.54, -1.64, 10.11], [-6.96, 0.76, 10.3], [-7.3, -4.22, 10.27], [-5.67, -1.47, 10.3], [-1.29, 0.72, 10.29], [-4.4, 0.75, 10.27], [-2.88, 3.46, 10.29], [-5.74, -3.32, 10.9], [-2.81, 1.67, 10.94], [-8.53, -4.92, 11.48], [-5.72, -0.01, 11.5], [-2.85, -1.64, 12.03], [-8.55, -1.65, 12.01], [-4.44, -0.73, 12.73], [-1.26, -0.73, 12.73], [-5.7, 1.46, 12.73], [-10.14, -0.73, 12.73], [-6.96, -0.73, 12.73], [-8.55, -3.48, 12.73], [-5.7, -3.29, 12.86], [-2.85, 1.65, 12.86], [-1.42, 0.82, 13.82], [-7.12, -4.11, 13.82], [-2.85, 3.29, 13.82], [-7.12, 0.82, 13.82], [-4.28, 0.82, 13.82], [-5.7, -1.65, 13.82], [-0.0, 0.0, 14.79], [-5.7, -0.0, 14.79], [-4.11, 2.37, 14.92], [-4.44, -2.56, 14.92], [-2.85, 0.19, 14.92], [-6.96, -2.56, 14.92], [-1.59, 2.37, 14.92], [-8.55, 0.19, 14.92], [-2.85, -1.65, 15.57], [-8.55, -1.65, 15.57], [-5.7, -3.29, 16.15], [-2.85, 1.65, 16.15], [-0.0, 0.0, 16.73], [-5.7, -0.0, 16.73], [-1.59, 0.92, 17.38], [-6.96, -4.02, 17.38], [-2.85, 3.1, 17.38], [-7.29, 0.92, 17.38], [-4.11, 0.92, 17.38], [-5.7, -1.83, 17.38], [-2.85, -1.65, 17.51], [-8.55, -1.65, 17.51], [-7.12, -2.47, 18.48], [-4.28, -2.47, 18.48], [-8.55, -0.0, 18.48], [-4.28, 2.47, 18.48], [-1.42, 2.47, 18.48], [-2.85, 0.0, 18.48], [-5.7, -3.29, 19.44], [-2.85, 1.65, 19.44], [-9.81, -0.92, 19.57], [-1.59, -0.92, 19.57], [-8.55, -3.1, 19.57], [-4.11, -0.92, 19.57], [-7.29, -0.92, 19.57], [-5.7, 1.83, 19.57], [-11.39, 0.0, 20.23], [-5.71, -0.0, 20.2], [-2.84, -1.64, 20.78], [-8.56, -1.65, 20.8], [-5.71, -3.3, 21.37], [-2.84, 1.65, 21.38], [-7.28, -2.38, 22.02], [-6.97, 2.56, 22.02], [-8.55, -0.18, 22.02], [-4.44, 2.56, 22.03], [-9.82, -2.38, 22.02], [-2.85, -0.19, 22.03], [-8.53, -4.92, 22.18], [-5.71, -0.01, 22.16], [-4.27, -0.83, 23.08], [-1.4, -0.81, 23.12], [-5.71, 1.65, 23.08], [-9.95, -0.84, 23.17], [-7.18, -0.85, 23.12], [-8.55, -3.26, 23.17], [-2.86, -1.65, 24.13], [-8.55, -1.64, 24.09], [-6.97, 0.75, 24.21], [-7.25, -4.19, 24.27], [-5.68, -1.47, 24.21], [-1.31, 0.73, 24.19], [-4.42, 0.74, 24.19], [-2.87, 3.44, 24.19], [-5.7, -3.29, 24.95], [-2.83, 1.66, 24.92], [-5.71, -0.0, 25.29], [-1.58, 2.39, 36.12], [-7.05, -4.05, 36.12], [-7.38, -4.24, 33.16], [-9.81, -2.35, 33.16], [-1.75, 2.3, 30.12], [-7.05, -4.05, 30.25], [-0.02, -0.01, 25.86], [-9.85, -2.39, 27.2], [-4.43, 0.75, 36.12], [-1.35, -0.76, 36.12], [-1.68, -0.95, 33.16], [-4.11, 0.94, 33.16], [-4.6, 0.65, 30.26], [-1.31, -0.73, 30.23], [-5.55, 3.38, 26.31], [-4.05, 0.95, 27.41], [-7.28, -0.9, 36.12], [-4.2, -2.4, 36.12], [-4.53, -2.59, 33.16], [-6.96, -0.71, 33.16], [-7.45, -0.99, 30.27], [-4.09, -2.33, 30.18], [-5.09, -2.92, 27.5], [-7.33, -0.92, 27.37]], "relaxed_positions_A": [[-5.71, 3.28, 7.08], [-5.8, -3.35, 7.66], [-2.77, 1.69, 7.73], [-7.23, -2.38, 8.12], [-7.0, 2.54, 7.95], [-8.53, -0.13, 8.12], [-4.43, 2.52, 7.94], [-9.84, -2.39, 8.15], [-2.88, -0.16, 7.93], [-2.88, 4.92, 8.21], [-5.67, 0.01, 8.22], [-4.36, -0.8, 9.19], [-4.18, 4.17, 9.21], [-5.72, 1.56, 9.19], [-9.94, -0.8, 9.05], [-7.15, -0.84, 9.03], [-8.52, -3.27, 9.05], [-5.7, 3.29, 10.02], [-8.54, -1.64, 10.11], [-6.96, 0.76, 10.3], [-7.3, -4.22, 10.27], [-5.67, -1.47, 10.3], [-1.29, 0.72, 10.29], [-4.4, 0.75, 10.27], [-2.88, 3.46, 10.29], [-5.74, -3.32, 10.9], [-2.81, 1.67, 10.94], [-8.53, -4.92, 11.48], [-5.72, -0.01, 11.5], [-2.85, -1.64, 12.03], [-8.55, -1.65, 12.01], [-4.44, -0.73, 12.73], [-1.26, -0.73, 12.73], [-5.7, 1.46, 12.73], [-10.14, -0.73, 12.73], [-6.96, -0.73, 12.73], [-8.55, -3.48, 12.73], [-5.7, -3.29, 12.86], [-2.85, 1.65, 12.86], [-1.42, 0.82, 13.82], [-7.12, -4.11, 13.82], [-2.85, 3.29, 13.82], [-7.12, 0.82, 13.82], [-4.28, 0.82, 13.82], [-5.7, -1.65, 13.82], [0.0, 0.0, 14.79], [-5.7, 0.0, 14.79], [-4.11, 2.37, 14.92], [-4.44, -2.56, 14.92], [-2.85, 0.19, 14.92], [-6.96, -2.56, 14.92], [-1.59, 2.37, 14.92], [-8.55, 0.19, 14.92], [-2.85, -1.65, 15.57], [-8.55, -1.65, 15.57], [-5.7, -3.29, 16.15], [-2.85, 1.65, 16.15], [0.0, 0.0, 16.73], [-5.7, 0.0, 16.73], [-1.59, 0.92, 17.38], [-6.96, -4.02, 17.38], [-2.85, 3.1, 17.38], [-7.29, 0.92, 17.38], [-4.11, 0.92, 17.38], [-5.7, -1.83, 17.38], [-2.85, -1.65, 17.51], [-8.55, -1.65, 17.51], [-7.12, -2.47, 18.48], [-4.28, -2.47, 18.48], [-8.55, 0.0, 18.48], [-4.28, 2.47, 18.48], [-1.42, 2.47, 18.48], [-2.85, 0.0, 18.48], [-5.7, -3.29, 19.44], [-2.85, 1.65, 19.44], [-9.81, -0.92, 19.57], [-1.59, -0.92, 19.57], [-8.55, -3.1, 19.57], [-4.11, -0.92, 19.57], [-7.29, -0.92, 19.57], [-5.7, 1.83, 19.57], [-11.39, 0.0, 20.23], [-5.71, -0.0, 20.2], [-2.84, -1.64, 20.78], [-8.56, -1.65, 20.8], [-5.71, -3.3, 21.36], [-2.84, 1.65, 21.37], [-7.28, -2.38, 22.03], [-6.97, 2.56, 22.03], [-8.55, -0.18, 22.03], [-4.44, 2.56, 22.04], [-9.82, -2.38, 22.03], [-2.85, -0.19, 22.04], [-8.53, -4.92, 22.2], [-5.72, -0.01, 22.17], [-4.27, -0.83, 23.08], [-1.41, -0.81, 23.12], [-5.71, 1.65, 23.08], [-9.95, -0.84, 23.18], [-7.18, -0.85, 23.12], [-8.55, -3.26, 23.18], [-2.87, -1.65, 24.15], [-8.55, -1.64, 24.1], [-6.97, 0.75, 24.22], [-7.26, -4.19, 24.28], [-5.68, -1.47, 24.22], [-1.32, 0.73, 24.2], [-4.43, 0.74, 24.2], [-2.88, 3.43, 24.2], [-5.7, -3.29, 24.94], [-2.83, 1.66, 24.9], [-5.72, -0.01, 25.3], [-1.52, 2.42, 36.03], [-6.98, -4.02, 36.03], [-7.31, -4.21, 33.07], [-9.74, -2.32, 33.07], [-1.71, 2.32, 30.06], [-7.04, -4.05, 30.11], [-0.03, -0.01, 25.87], [-9.78, -2.36, 27.19], [-4.37, 0.78, 36.03], [-1.28, -0.73, 36.03], [-1.61, -0.92, 33.07], [-4.04, 0.97, 33.07], [-4.57, 0.67, 30.15], [-1.29, -0.73, 30.04], [-5.6, 3.35, 26.37], [-4.06, 0.95, 27.37], [-7.22, -0.87, 36.03], [-4.13, -2.37, 36.03], [-4.46, -2.56, 33.07], [-6.9, -0.68, 33.07], [-7.37, -0.95, 30.21], [-4.01, -2.3, 30.14], [-5.23, -3.01, 27.6], [-7.29, -0.91, 27.38]], "largest_force_eV_per_A": 0.016}, "notes_on_the_results": {"warnings": ["The slab of ZnAl₂O₄ carries a field, by which its levels are put 1.19 eV lower at the interface than in its middle. The values are less sure for that.", "Alone, the slab of ZnAl₂O₄ has states deep in its gap, as a face that isn't fully reconstructed does. Its bare levels, the dipole and the work may therefore be far from a real surface's, and so may the line-up where the crystals hardly bond.", "The joined cell has rearranged, moving an atom of Sn in Sn by 1.9 Å, and another search could end elsewhere.", "Alone, the slab of ZnAl₂O₄ has rearranged, moving an atom of O by 3.0 Å. Its bare levels are that slab's, and the work is measured against it.", "The method joins the film to the table's slab again only where under 0.5 J/m² of work is left, so this joined cell is the search's own, and may not be the lowest. A lower one would have a higher work, and could have another line-up and dipole.", "The comparison with measurements had each search's own bare slabs and joined cell, so it doesn't test a work that is found this way."]}, "run_times": ["structure search with the learned potential PET-MAD and D3 (136 atoms): 482 s on 16 vCPUs (AMD EPYC).", "r²SCAN+rVV10 potentials and edges of a bulk crystal in our DFT code (14 atoms): 7 s on 16 vCPUs (AMD EPYC).", "HSE06 band edges of a bulk crystal in our DFT code (14 atoms): 9 s on 16 vCPUs (AMD EPYC).", "r²SCAN+rVV10 relaxation of a slab in our DFT code, 3 runs (24 to 136 atoms): 70 to 525 s each on 16 vCPUs (AMD EPYC, Intel Xeon).", "r²SCAN+rVV10 single point of a slab in our DFT code, 3 runs (24 to 136 atoms): 53 to 775 s each on 16 vCPUs (Intel Xeon).", "r²SCAN+rVV10 single point of the table's slab in our DFT code (112 atoms): 121 s on 16 vCPUs (AMD EPYC).", "HSE06 band edges of ZnAl₂O₄, at listed points and over the zone, in our DFT code (14 atoms): 14 s on 16 vCPUs (Intel Xeon)."]}